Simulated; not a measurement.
{"material": "Fm-3m PbF₂(111) on Ibam Ba₂ZnAs₂(010)", "family": "junctions of semiconductors and insulators", "design": {"substrate": "Ba2ZnAs2", "film": "PbF2", "fit": 1}, "method": "One abrupt interface between two stoichiometric slabs in vacuum, at 0 K, with the film strained to the substrate. Indices are on the axes of each space group's standard setting. Each crystal was relaxed beforehand in r²SCAN+rVV10 in VASP. The learned potential PET-MAD ranked its faces and endings, and with D3 chose the arrangement, and but for magnetic metals and some other magnets set the film's thinning and inner displacements and each slab's far face, which DFT holds as they are. r²SCAN+rVV10 in our DFT code (PAW, 480 eV, dipole correction) relaxed up to 6 Å on each side of the interface, and the same atoms of each slab alone, for up to three pairs of endings. The values are those of the pair with the highest work of separation less the cost of its two cuts, which is the potential's less what the bare slabs gain in DFT. Band edges are those of the unstrained bulk crystals in HSE06, plus any spin–orbit shift, lined up by the atoms' potentials in each slab's middle, and followed to the interface along any field there. The spin–orbit shifts of PbF₂ are HSE06's own, on that build. They're how far the whole zone's edges move, against the mean potential, when the coupling is turned on. The spin–orbit shifts of Ba₂ZnAs₂ are from r²SCAN in VASP.", "check_against_measurements": {"summary": "The valence offsets were compared with published measurements on 103 pairs, whatever face was measured, and the conduction offsets on 40, many of them derived from measured gaps. They were 0.91 and 0.93 eV off (root mean square). Half of the valence offsets were within 0.38 eV, but 19 missed by over 1 eV, and the worst by 3.9 eV. Sorted afterwards, those with a face that is said to be made neutral by a partly filled plane, or with a warning of a field, did no better than predicting no change, and those with a gap of over 6 eV were about 1.2 eV off. The work and the dipole are unchecked. About a fifth of the library was added after this comparison: most of its magnets, ordered alloys and semimetals, every crystal of over 24 atoms, and those with Pr, Nd or a noble gas.", "properties": {"valence offset": {"bar": "missed, with a mean error in a change of 0.92 eV, against a bar of 0.35 and 1.76 for predicting no change", "least_change_taken_as_resolved": "0.95 eV"}, "conduction offset": {"bar": "missed, with a mean error in a change of 0.70 eV, against a bar of 0.35 and 1.42 for predicting no change", "least_change_taken_as_resolved": "0.95 eV"}}}, "known_limit": "Our DFT code often warns that a k-mesh, which is shifted off Γ, lacks the crystal's symmetry. For 107 bulk crystals with that warning, the HSE06 gaps were within 0.1 eV of VASP's. Its effect on the slabs is untested.", "warnings": ["Nothing tests how far the two crystals would react in time, or whether this interface could be grown. Other faces, endings or oxygen contents can give very different values."], "caution": "Some of these results are doubtful; see the notes after them.", "substrate": {"formula": "Ba2ZnAs2", "space_group": "Ibam", "lattice_lengths_A": [6.881, 13.437, 6.543], "face": "(010)", "cells_in_the_ending": 1, "outer_planes_before_relaxing": "Ba₂, As₂ at 0.4 Å, Zn₂ at 1.9 Å", "on_the_relaxed_bare_face": "each element's outermost atom lies at a depth of 0.0 Å for Ba, 0.4 Å for As and 1.9 Å for Zn", "hse06_gap_eV": 1.12, "r2scan_rvv10_gap_without_spin_orbit_coupling_eV": 0.87, "spin_orbit_coupling_included": true, "bare_ionisation_energy_eV": 2.96, "bare_electron_affinity_eV": 1.84}, "film": {"formula": "PbF2", "space_group": "Fm-3m", "lattice_lengths_A": [5.894, 5.894, 5.894], "face": "(111)", "cells_in_the_ending": 1, "outer_planes_before_relaxing": "F, Pb at 0.9 Å, F at 1.7 Å", "on_the_relaxed_bare_face": "each element's outermost atom lies at a depth of 0.0 Å for F and 0.7 Å for Pb", "note": "The lattice lengths are the unstrained crystal's, and the bare levels the strained film's.", "hse06_gap_eV": 5.32, "r2scan_rvv10_gap_without_spin_orbit_coupling_eV": 4.88, "spin_orbit_coupling_included": true, "bare_ionisation_energy_eV": 7.63, "bare_electron_affinity_eV": 2.3}, "fit": "6 cells of PbF₂(111) on 2 of Ba₂ZnAs₂(010), with [1-21] along [100], in 90.0 Å² and 188 atoms; the film is strained by +4.7% and −4.7% in the plane and +0.3% along its normal", "values": {"valence_offset_eV": -3.47, "conduction_offset_eV": 0.74, "work_of_separation_J_per_m2": 0.82, "shortest_distance_across_A": 2.61, "interface_dipole_eV": 1.2, "alignment": "straddling (type I), with the lower conduction edge in Ba₂ZnAs₂ and the higher valence edge in Ba₂ZnAs₂"}, "standard_errors": {}, "definitions": {"valence_offset_eV": "The film's valence edge less the substrate's.", "conduction_offset_eV": "The film's conduction edge less the substrate's.", "work_of_separation_J_per_m2": "The energy to part the interface into two relaxed slabs, with the film still strained.", "shortest_distance_across_A": "The shortest distance between an atom of the substrate and one of the film.", "interface_dipole_eV": "How far joining raises the film's levels against the substrate's, from where a common vacuum level puts them."}, "search": ["the learned potential PET-MAD, with D3's dispersion, relaxed 32 placings, and has a work of separation of 0.77 J/m² for this one", "Ba₂ZnAs₂ ends, before relaxing and in one cell of its face, in Ba₂, As₂ at 0.4 Å, Zn₂ at 1.9 Å", "PbF₂ ends, before relaxing and in one cell of its face, in F, Pb at 0.9 Å, F at 1.7 Å"], "other_endings": [], "bonding": "shortest distance across 2.61 Å (F–Ba, the film's atom first); contacts within 1.17 times their covalent radii and 0.7 Å of both atoms' shortest: F–Ba 10.0 per nm² at 2.61–2.90 Å, Pb–As 3.3 per nm² at 2.84–3.09 Å", "structure": {"cell_A": [[0.0, 6.881, 0.0], [-13.086, 0.0, 0.0], [0.0, 0.0, 60.48]], "symbols": "Ba Ba As As Zn Zn As As Ba Ba Ba Ba As As Zn Zn As As Ba Ba Ba Ba As As Zn Zn As As Ba Ba Ba Ba As As Zn Zn As As Ba Ba Ba Ba As As Zn Zn As As Ba Ba Ba Ba As As Zn Zn As As Ba Ba Ba Ba As As Zn Zn As As Ba Ba Ba Ba As As Zn Zn As As Ba Ba F Pb F F Pb F F Pb F F Pb F F Pb F F Pb F F Pb F F Pb F F Pb F F Pb F F Pb F F Pb F F Pb F F Pb F F Pb F F Pb F F Pb F F Pb F F Pb F F Pb F F Pb F F Pb F F Pb F F Pb F F Pb F F Pb F F Pb F F Pb F F Pb F F Pb F F Pb F F Pb F F Pb F F Pb F F Pb F F Pb F", "substrate_atoms": 80, "positions_from_the_learned_potential_A": [[-6.54, 5.43, 7.78], [-3.27, 1.46, 7.78], [-3.28, 4.83, 8.23], [-0.0, 2.06, 8.23], [-4.9, 3.45, 9.67], [-1.64, 3.45, 9.68], [-3.27, 2.05, 11.06], [-6.54, 4.84, 11.06], [-0.0, 1.34, 11.52], [-3.27, 5.55, 11.52], [-3.27, 2.1, 14.46], [-6.54, 4.78, 14.46], [-0.0, 1.39, 14.89], [-3.27, 5.5, 14.89], [-1.64, 6.88, 16.33], [-4.91, 6.88, 16.33], [-6.54, 5.5, 17.78], [-3.27, 1.39, 17.78], [-3.27, 4.78, 18.2], [-0.0, 2.1, 18.2], [-6.54, 5.54, 21.18], [-3.27, 1.34, 21.18], [-3.27, 4.83, 21.61], [-0.0, 2.06, 21.61], [-4.91, 3.44, 23.05], [-1.64, 3.44, 23.05], [-3.27, 2.06, 24.5], [-6.54, 4.83, 24.5], [-0.0, 1.34, 24.92], [-3.27, 5.54, 24.92], [-3.24, 2.1, 27.87], [-6.54, 4.72, 27.84], [-13.08, 1.41, 28.34], [-3.23, 5.46, 28.3], [-1.62, 0.04, 29.79], [-4.83, 6.85, 29.67], [-6.49, 5.42, 31.07], [-3.34, 1.38, 31.09], [-3.18, 4.81, 31.7], [-0.08, 2.23, 31.74], [-0.0, 5.43, 7.78], [-9.81, 1.46, 7.78], [-9.82, 4.83, 8.23], [-6.54, 2.06, 8.23], [-11.45, 3.45, 9.67], [-8.18, 3.45, 9.68], [-9.81, 2.05, 11.06], [-0.0, 4.84, 11.06], [-6.54, 1.34, 11.52], [-9.82, 5.55, 11.52], [-9.81, 2.1, 14.46], [-13.09, 4.78, 14.46], [-6.54, 1.39, 14.89], [-9.81, 5.5, 14.89], [-8.18, 6.88, 16.33], [-11.45, 6.88, 16.33], [-13.09, 5.5, 17.78], [-9.81, 1.39, 17.78], [-9.81, 4.78, 18.2], [-6.54, 2.1, 18.2], [-13.09, 5.54, 21.18], [-9.81, 1.34, 21.18], [-9.81, 4.83, 21.61], [-6.54, 2.06, 21.61], [-11.45, 3.44, 23.05], [-8.18, 3.44, 23.05], [-9.81, 2.06, 24.5], [-13.09, 4.83, 24.5], [-6.54, 1.34, 24.92], [-9.81, 5.54, 24.92], [-9.84, 2.06, 27.88], [-13.09, 4.79, 27.91], [-6.56, 1.25, 28.23], [-9.85, 5.44, 28.32], [-8.23, 6.8, 29.69], [-11.51, 0.0, 29.83], [-0.02, 5.62, 31.28], [-9.77, 1.3, 31.11], [-9.86, 4.68, 31.67], [-6.54, 2.03, 31.48], [-0.07, 1.36, 52.7], [-2.27, 2.47, 52.03], [-0.08, 3.58, 51.08], [-2.26, 2.57, 49.57], [-0.09, 3.66, 48.63], [-0.08, 1.31, 47.75], [-0.08, 3.7, 46.06], [-0.08, 1.36, 45.2], [-2.26, 2.46, 44.33], [-0.08, 1.41, 42.65], [-2.26, 2.51, 41.78], [-0.08, 3.61, 40.92], [-2.26, 2.56, 39.23], [-0.05, 3.7, 38.48], [-0.12, 1.36, 37.5], [-0.04, 3.41, 35.85], [-0.06, 1.14, 35.22], [-1.85, 3.18, 33.48], [-4.44, 1.36, 52.7], [-6.63, 2.47, 52.03], [-4.44, 3.58, 51.08], [-6.63, 2.57, 49.57], [-4.45, 3.66, 48.63], [-4.44, 1.31, 47.75], [-4.44, 3.7, 46.06], [-4.44, 1.36, 45.2], [-6.62, 2.46, 44.33], [-4.44, 1.41, 42.65], [-6.62, 2.51, 41.78], [-4.44, 3.61, 40.92], [-6.62, 2.56, 39.23], [-4.54, 3.72, 38.39], [-5.02, 0.8, 36.67], [-3.84, 3.37, 35.91], [-4.21, 1.34, 34.6], [-8.03, 3.38, 33.15], [-2.25, 4.8, 52.7], [-4.45, 5.91, 52.03], [-2.26, 0.14, 51.08], [-4.45, 6.01, 49.57], [-2.27, 0.22, 48.63], [-2.26, 4.76, 47.75], [-2.26, 0.26, 46.06], [-2.26, 4.8, 45.2], [-4.44, 5.9, 44.33], [-2.26, 4.85, 42.65], [-4.44, 5.95, 41.78], [-2.26, 0.17, 40.92], [-4.44, 6.0, 39.23], [-2.16, 0.22, 38.48], [-2.3, 4.81, 37.66], [-2.33, 0.62, 35.78], [-2.12, 4.79, 35.27], [-4.08, 5.79, 34.02], [-8.8, 1.36, 52.7], [-10.99, 2.47, 52.03], [-8.8, 3.58, 51.08], [-10.99, 2.57, 49.57], [-8.81, 3.66, 48.63], [-8.8, 1.31, 47.75], [-8.8, 3.7, 46.06], [-8.8, 1.36, 45.2], [-10.98, 2.46, 44.33], [-8.8, 1.41, 42.65], [-10.98, 2.51, 41.78], [-8.8, 3.61, 40.92], [-10.98, 2.56, 39.23], [-8.74, 3.6, 38.27], [-8.74, 1.28, 37.62], [-9.38, 3.53, 35.82], [-9.26, 1.51, 34.1], [-11.27, 3.01, 33.51], [-6.62, 4.8, 52.7], [-8.81, 5.91, 52.03], [-6.62, 0.14, 51.08], [-8.81, 6.01, 49.57], [-6.63, 0.22, 48.63], [-6.62, 4.76, 47.75], [-6.62, 0.26, 46.06], [-6.62, 4.8, 45.2], [-8.8, 5.9, 44.33], [-6.62, 4.85, 42.65], [-8.8, 5.95, 41.78], [-6.62, 0.17, 40.92], [-8.8, 6.0, 39.23], [-6.67, 0.17, 38.39], [-6.57, 4.76, 37.56], [-6.68, 0.91, 33.9], [-6.72, 5.37, 33.88], [-9.11, 5.86, 33.91], [-10.98, 4.8, 52.7], [-0.09, 5.91, 52.03], [-10.98, 0.14, 51.08], [-0.08, 6.01, 49.57], [-10.99, 0.22, 48.63], [-10.98, 4.76, 47.75], [-10.98, 0.26, 46.06], [-10.98, 4.8, 45.2], [-0.08, 5.9, 44.33], [-10.98, 4.85, 42.65], [-0.08, 5.95, 41.78], [-10.98, 0.17, 40.92], [-0.08, 6.0, 39.23], [-10.83, 0.26, 38.42], [-11.0, 4.8, 37.56], [-10.97, 0.56, 35.8], [-11.13, 4.85, 35.22], [-0.13, 5.96, 36.21]], "relaxed_positions_A": [[-6.54, 5.43, 7.78], [-3.27, 1.46, 7.78], [-3.28, 4.83, 8.23], [-0.0, 2.06, 8.23], [-4.9, 3.45, 9.67], [-1.64, 3.45, 9.68], [-3.27, 2.05, 11.06], [-6.54, 4.84, 11.06], [-0.0, 1.34, 11.52], [-3.27, 5.55, 11.52], [-3.27, 2.1, 14.46], [-6.54, 4.78, 14.46], [0.0, 1.39, 14.89], [-3.27, 5.5, 14.89], [-1.64, 6.88, 16.33], [-4.91, 6.88, 16.33], [-6.54, 5.5, 17.78], [-3.27, 1.39, 17.78], [-3.27, 4.78, 18.2], [0.0, 2.1, 18.2], [-6.54, 5.54, 21.18], [-3.27, 1.34, 21.18], [-3.27, 4.83, 21.61], [0.0, 2.06, 21.61], [-4.91, 3.44, 23.05], [-1.64, 3.44, 23.05], [-3.27, 2.06, 24.5], [-6.54, 4.83, 24.5], [0.0, 1.34, 24.92], [-3.27, 5.54, 24.92], [-3.27, 2.06, 27.9], [-6.54, 4.74, 27.86], [-13.1, 1.41, 28.38], [-3.24, 5.46, 28.34], [-1.59, -0.0, 29.81], [-4.88, 6.83, 29.74], [-6.51, 5.4, 31.09], [-3.35, 1.37, 31.16], [-3.19, 4.76, 31.66], [-0.0, 2.18, 31.76], [-0.0, 5.43, 7.78], [-9.81, 1.46, 7.78], [-9.82, 4.83, 8.23], [-6.54, 2.06, 8.23], [-11.45, 3.45, 9.67], [-8.18, 3.45, 9.68], [-9.81, 2.05, 11.06], [-0.0, 4.84, 11.06], [-6.54, 1.34, 11.52], [-9.82, 5.55, 11.52], [-9.81, 2.1, 14.46], [-13.09, 4.78, 14.46], [-6.54, 1.39, 14.89], [-9.81, 5.5, 14.89], [-8.18, 6.88, 16.33], [-11.45, 6.88, 16.33], [-13.09, 5.5, 17.78], [-9.81, 1.39, 17.78], [-9.81, 4.78, 18.2], [-6.54, 2.1, 18.2], [-13.09, 5.54, 21.18], [-9.81, 1.34, 21.18], [-9.81, 4.83, 21.61], [-6.54, 2.06, 21.61], [-11.45, 3.44, 23.05], [-8.18, 3.44, 23.05], [-9.81, 2.06, 24.5], [-13.09, 4.83, 24.5], [-6.54, 1.34, 24.92], [-9.81, 5.54, 24.92], [-9.85, 2.04, 27.91], [-13.09, 4.78, 27.93], [-6.56, 1.27, 28.25], [-9.86, 5.42, 28.33], [-8.24, 6.79, 29.71], [-11.49, -0.04, 29.84], [-0.02, 5.58, 31.33], [-9.79, 1.3, 31.14], [-9.84, 4.71, 31.73], [-6.63, 2.05, 31.48], [-0.09, 1.41, 52.65], [-2.29, 2.53, 51.98], [-0.1, 3.64, 51.03], [-2.28, 2.63, 49.52], [-0.11, 3.72, 48.58], [-0.1, 1.37, 47.7], [-0.1, 3.76, 46.01], [-0.1, 1.42, 45.15], [-2.28, 2.52, 44.28], [-0.1, 1.47, 42.6], [-2.28, 2.57, 41.73], [-0.1, 3.67, 40.87], [-2.28, 2.62, 39.18], [-0.08, 3.82, 38.4], [-0.15, 1.48, 37.43], [0.01, 3.45, 35.77], [-0.06, 1.15, 35.22], [-1.94, 2.95, 33.54], [-4.46, 1.41, 52.65], [-6.65, 2.53, 51.98], [-4.46, 3.64, 51.03], [-6.65, 2.63, 49.52], [-4.47, 3.72, 48.58], [-4.46, 1.37, 47.7], [-4.46, 3.76, 46.01], [-4.46, 1.42, 45.15], [-6.64, 2.52, 44.28], [-4.46, 1.47, 42.6], [-6.64, 2.57, 41.73], [-4.46, 3.67, 40.87], [-6.64, 2.62, 39.18], [-4.55, 3.67, 38.16], [-4.52, 1.33, 37.58], [-3.9, 3.54, 35.7], [-3.96, 1.41, 34.1], [-8.02, 3.42, 33.2], [-2.27, 4.85, 52.65], [-4.47, 5.97, 51.98], [-2.28, 0.2, 51.03], [-4.47, 6.07, 49.52], [-2.29, 0.28, 48.58], [-2.28, 4.81, 47.7], [-2.28, 0.32, 46.01], [-2.28, 4.86, 45.15], [-4.46, 5.96, 44.28], [-2.28, 4.91, 42.6], [-4.46, 6.01, 41.73], [-2.28, 0.23, 40.87], [-4.46, 6.06, 39.18], [-2.36, 0.33, 38.36], [-2.3, 4.81, 37.49], [-2.35, 0.56, 35.62], [-2.07, 4.83, 35.18], [-4.05, 5.87, 33.88], [-8.82, 1.41, 52.65], [-11.01, 2.53, 51.98], [-8.82, 3.64, 51.03], [-11.01, 2.63, 49.52], [-8.83, 3.72, 48.58], [-8.82, 1.37, 47.7], [-8.82, 3.76, 46.01], [-8.82, 1.42, 45.15], [-11.0, 2.52, 44.28], [-8.82, 1.47, 42.6], [-11.0, 2.57, 41.73], [-8.82, 3.67, 40.87], [-11.0, 2.62, 39.18], [-8.75, 3.66, 38.2], [-8.75, 1.34, 37.6], [-9.44, 3.51, 35.79], [-9.21, 1.54, 34.16], [-11.23, 2.99, 33.53], [-6.64, 4.85, 52.65], [-8.83, 5.97, 51.98], [-6.64, 0.2, 51.03], [-8.83, 6.07, 49.52], [-6.65, 0.28, 48.58], [-6.64, 4.81, 47.7], [-6.64, 0.32, 46.01], [-6.64, 4.86, 45.15], [-8.82, 5.96, 44.28], [-6.64, 4.91, 42.6], [-8.82, 6.01, 41.73], [-6.64, 0.23, 40.87], [-8.82, 6.06, 39.18], [-6.65, 0.23, 38.39], [-6.66, 4.81, 37.45], [-6.62, 0.92, 33.84], [-6.68, 5.4, 33.93], [-9.02, 5.89, 33.94], [-11.0, 4.85, 52.65], [-0.11, 5.97, 51.98], [-11.0, 0.2, 51.03], [-0.1, 6.07, 49.52], [-11.01, 0.28, 48.58], [-11.0, 4.81, 47.7], [-11.0, 0.32, 46.01], [-11.0, 4.86, 45.15], [-0.1, 5.96, 44.28], [-11.0, 4.91, 42.6], [-0.1, 6.01, 41.73], [-11.0, 0.23, 40.87], [-0.1, 6.06, 39.18], [-10.89, 0.33, 38.35], [-10.99, 4.84, 37.5], [-10.94, 0.61, 35.76], [-11.15, 4.88, 35.18], [-0.09, 5.97, 36.23]], "largest_force_eV_per_A": 0.186}, "notes_on_the_results": {"warnings": ["The joined cell has rearranged, moving an atom of F in PbF₂ by 2.2 Å, and another search could end elsewhere.", "The comparison with measurements had no search of the whole zone, and took every spin–orbit shift from r²SCAN, so it doesn't test how the edges of PbF₂ are found here."]}, "run_times": ["structure search with the learned potential PET-MAD and D3 (188 atoms): 512 s on 16 vCPUs (AMD EPYC).", "r²SCAN+rVV10 potentials and edges of a bulk crystal in our DFT code, 2 runs (3 to 10 atoms): 5 to 11 s each on 16 vCPUs (AMD EPYC).", "HSE06 band edges of a bulk crystal in our DFT code, 2 runs (3 to 10 atoms): 6 to 13 s each on 16 vCPUs (AMD EPYC).", "r²SCAN+rVV10 relaxation of a slab in our DFT code, 3 runs (80 to 188 atoms): 97 to 2,681 s each on 16 vCPUs (Intel Xeon).", "r²SCAN+rVV10 single point of a slab in our DFT code, 3 runs (80 to 188 atoms): 101 to 800 s each on 16 vCPUs (Intel Xeon).", "HSE06 band edges of Ba₂ZnAs₂, at listed points and over the zone, in our DFT code (10 atoms): 20 s on 16 vCPUs (AMD EPYC).", "HSE06 band edges of PbF₂, at listed points and over the zone, in our DFT code (3 atoms): 8 s on 16 vCPUs (AMD EPYC).", "HSE06 band edges of PbF₂ over the zone, without and with spin–orbit coupling, each started from r²SCAN, in our DFT code (3 atoms): 28 s on 16 vCPUs (Intel Xeon)."]}